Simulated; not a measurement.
{"material": "F-43m BN(100) on I4₁/a CaZnF₄(001)", "family": "junctions of semiconductors and insulators", "design": {"substrate": "CaZnF4", "film": "BN F-43m", "fit": 1}, "method": "One abrupt interface between two stoichiometric slabs in vacuum, at 0 K, with the film strained to the substrate. Indices are on the axes of each space group's standard setting. Each crystal was relaxed beforehand in r²SCAN+rVV10 in VASP. The learned potential PET-MAD ranked its faces and endings, and with D3 chose the arrangement, and but for magnetic metals and some other magnets set the film's thinning and inner displacements and each slab's far face, which DFT holds as they are. r²SCAN+rVV10 in our DFT code (PAW, 480 eV, dipole correction) relaxed up to 6 Å on each side of the interface, and the same atoms of each slab alone, for up to three pairs of endings. The values are those of the pair with the highest work of separation less the cost of its two cuts, which is the potential's less what the bare slabs gain in DFT. Band edges are those of the unstrained bulk crystals in HSE06, plus any spin–orbit shift from r²SCAN in VASP, lined up by the atoms' potentials in each slab's middle, and followed to the interface along any field there.", "check_against_measurements": {"summary": "The valence offsets were compared with published measurements on 103 pairs, whatever face was measured, and the conduction offsets on 40, many of them derived from measured gaps. They were 0.91 and 0.93 eV off (root mean square). Half of the valence offsets were within 0.38 eV, but 19 missed by over 1 eV, and the worst by 3.9 eV. Sorted afterwards, those with a face that is said to be made neutral by a partly filled plane, or with a warning of a field, did no better than predicting no change, and those with a gap of over 6 eV were about 1.2 eV off. The work and the dipole are unchecked. About a fifth of the library was added after this comparison: most of its magnets, ordered alloys and semimetals, every crystal of over 24 atoms, and those with Pr, Nd or a noble gas.", "properties": {"valence offset": {"bar": "missed, with a mean error in a change of 0.92 eV, against a bar of 0.35 and 1.76 for predicting no change", "least_change_taken_as_resolved": "0.95 eV"}, "conduction offset": {"bar": "missed, with a mean error in a change of 0.70 eV, against a bar of 0.35 and 1.42 for predicting no change", "least_change_taken_as_resolved": "0.95 eV"}}}, "known_limit": "Our DFT code often warns that a k-mesh, which is shifted off Γ, lacks the crystal's symmetry. For 107 bulk crystals with that warning, the HSE06 gaps were within 0.1 eV of VASP's. Its effect on the slabs is untested.", "warnings": ["Nothing tests how far the two crystals would react in time, or whether this interface could be grown. Other faces, endings or oxygen contents can give very different values."], "caution": "Some of these results are doubtful; see the notes after them.", "substrate": {"formula": "CaZnF4", "space_group": "I4_1/a", "lattice_lengths_A": [5.239, 5.239, 10.921], "face": "(001)", "cells_in_the_ending": 1, "outer_planes_before_relaxing": "F₂, CaZn at 1.0 Å, F₂ at 2.0 Å, F₂ at 2.7 Å", "on_the_relaxed_bare_face": "each element's outermost atom lies at a depth of 0.0 Å for F, 0.8 Å for Zn and 1.0 Å for Ca", "hse06_gap_eV": 7.82, "r2scan_rvv10_gap_without_spin_orbit_coupling_eV": 6.02, "spin_orbit_coupling_included": true, "bare_ionisation_energy_eV": 10.4, "bare_electron_affinity_eV": 2.58}, "film": {"formula": "BN", "space_group": "F-43m", "lattice_lengths_A": [3.611, 3.611, 3.611], "face": "(100)", "cells_in_the_ending": 2, "outer_planes_before_relaxing": "N, B₂ at 0.9 Å, N₂ at 1.8 Å, B₂ at 2.7 Å", "on_the_relaxed_bare_face": "each element's outermost atom lies at a depth of 0.0 Å for N and 0.9 Å for B", "note": "The lattice lengths are the unstrained crystal's, and the bare levels the strained film's.", "hse06_gap_eV": 5.79, "r2scan_rvv10_gap_without_spin_orbit_coupling_eV": 4.96, "spin_orbit_coupling_included": false, "bare_ionisation_energy_eV": 10.12, "bare_electron_affinity_eV": 4.33}, "fit": "4 cells of BN(100) on 1 of CaZnF₄(001), with [011] along [100], in 27.5 Å² and 106 atoms; the film is strained by +2.6% and +2.6% in the plane and −1.3% along its normal", "values": {"valence_offset_eV": 2.55, "conduction_offset_eV": 0.52, "work_of_separation_J_per_m2": 2.81, "shortest_distance_across_A": 1.46, "interface_dipole_eV": 2.27, "alignment": "staggered (type II), with the lower conduction edge in CaZnF₄ and the higher valence edge in BN"}, "standard_errors": {"work_of_separation_J_per_m2": 0.37, "valence_offset_eV": 0.09, "conduction_offset_eV": 0.09, "interface_dipole_eV": 1.83, "shortest_distance_across_A": 0.04}, "definitions": {"valence_offset_eV": "The film's valence edge less the substrate's.", "conduction_offset_eV": "The film's conduction edge less the substrate's.", "work_of_separation_J_per_m2": "The energy to part the interface into two relaxed slabs, with the film still strained.", "shortest_distance_across_A": "The shortest distance between an atom of the substrate and one of the film.", "interface_dipole_eV": "How far joining raises the film's levels against the substrate's, from where a common vacuum level puts them.", "standard_errors": "Rough allowances for tied endings, a field in a slab, charge in r²SCAN's bands or a semimetal's gap on the k-mesh. They aren't statistical, and leave out the method's own error."}, "search": ["the learned potential PET-MAD, with D3's dispersion, relaxed 32 placings of 2 pairs of endings, and has a work of separation of 2.63 J/m² for this one", "CaZnF₄ ends, before relaxing and in one cell of its face, in F₂, CaZn at 1.0 Å, F₂ at 2.0 Å, F₂ at 2.7 Å", "BN(100) is made neutral by a partly filled outer plane, and ends, before relaxing and in 2 cells of its face, in N, B₂ at 0.9 Å, N₂ at 1.8 Å, B₂ at 2.7 Å"], "other_endings": ["in the same DFT with BN ending in B, N₂ at 0.9 Å, B₂ at 1.8 Å, N₂ at 2.7 Å, which ranks 0.48 J/m² behind: valence offset +2.37 eV, conduction offset +0.34 eV, dipole −1.39 eV and work of separation 2.07 J/m², with a bare ionisation energy of 6.64 eV for BN and B–F nearest across (its joined cell's furthest atom, of F, moved 1.38 Å; less sure, for a rearranged joined cell and the start of a reaction or of mixing)", "another pair of endings ties with the first, in this ranking or in the potential's alone, so its values could have come first"], "bonding": "shortest distance across 1.46 Å (B–F, the film's atom first); contacts within 1.17 times their covalent radii and 0.7 Å of both atoms' shortest: B–F 7.3 per nm² at 1.46 Å, N–Zn 7.3 per nm² at 2.15 Å, N–Ca 7.3 per nm² at 2.56 Å", "structure": {"cell_A": [[5.239, 0.0, 0.0], [0.0, 5.239, 0.0], [0.0, 0.0, 48.0]], "symbols": "F F Ca Zn F F F F Ca Zn F F F F Ca Zn F F F F Ca Zn F F F F Ca Zn F F F F Ca Zn F F F F Ca Zn F F N B B N N B B N N B B N N B B N N B B N N B B N N B B N N B B N N B B N N B B N N B B N N B B N N B B N N B B N N B B N N B B N", "substrate_atoms": 42, "positions_from_the_learned_potential_A": [[4.13, 3.94, 7.43], [1.11, 1.3, 7.43], [2.62, 2.62, 8.44], [5.24, 0.0, 8.24], [3.88, 0.94, 9.28], [1.35, 4.3, 9.28], [1.39, 1.71, 10.19], [3.85, 3.54, 10.19], [2.62, 0.0, 11.09], [5.24, 2.62, 11.15], [0.95, 4.0, 12.1], [4.29, 1.24, 12.1], [1.66, 1.27, 12.86], [3.57, 3.97, 12.86], [0.0, 0.0, 13.86], [2.62, 2.62, 13.86], [1.27, 3.57, 14.86], [3.97, 1.66, 14.86], [3.97, 4.28, 15.59], [1.27, 0.95, 15.59], [0.0, 2.62, 16.59], [2.62, 0.0, 16.59], [3.57, 1.35, 17.59], [1.66, 3.89, 17.59], [4.28, 3.89, 18.32], [0.95, 1.35, 18.32], [2.62, 2.62, 19.32], [0.0, 0.0, 19.32], [3.89, 0.95, 20.32], [1.35, 4.28, 20.32], [1.38, 1.65, 21.08], [3.86, 3.59, 21.08], [2.62, 5.24, 22.09], [0.0, 2.62, 21.97], [0.9, 3.98, 23.01], [4.35, 1.25, 23.0], [1.77, 1.32, 23.9], [3.48, 3.91, 23.89], [5.24, 5.23, 24.63], [2.62, 2.62, 25.1], [4.21, 3.95, 26.36], [1.02, 1.29, 26.36], [3.93, 3.93, 40.57], [3.93, 4.93, 39.64], [1.31, 0.3, 39.64], [5.24, 5.24, 38.83], [5.24, 2.62, 38.83], [2.59, 3.93, 37.92], [0.02, 3.93, 37.92], [3.93, 3.93, 37.05], [1.31, 3.93, 37.04], [3.93, 5.24, 36.15], [1.31, 5.24, 36.15], [5.24, 5.24, 35.26], [5.24, 2.62, 35.26], [2.62, 3.93, 34.37], [5.24, 3.93, 34.37], [3.93, 3.93, 33.48], [1.31, 3.93, 33.48], [1.31, 2.62, 32.58], [1.31, 5.24, 32.58], [5.24, 5.24, 31.69], [5.24, 2.62, 31.69], [2.62, 3.93, 30.8], [5.24, 3.93, 30.8], [3.93, 3.93, 29.92], [1.3, 3.93, 29.91], [1.29, 2.6, 29.04], [1.28, 0.02, 29.03], [5.24, 5.24, 28.12], [5.23, 2.62, 28.13], [2.37, 3.94, 27.34], [0.16, 3.9, 27.19], [1.4, 3.89, 26.34], [1.31, 1.31, 40.57], [1.31, 2.32, 39.64], [3.93, 2.92, 39.64], [2.62, 2.62, 38.83], [2.62, 5.24, 38.83], [5.21, 1.31, 37.92], [2.64, 1.31, 37.92], [1.31, 1.31, 37.05], [3.93, 1.31, 37.04], [1.31, 2.62, 36.15], [3.93, 2.62, 36.15], [2.62, 2.62, 35.26], [2.62, 5.24, 35.26], [5.24, 1.31, 34.37], [2.62, 1.31, 34.37], [1.31, 1.31, 33.48], [3.93, 1.31, 33.48], [3.93, 5.24, 32.58], [3.93, 2.62, 32.58], [2.62, 2.62, 31.69], [2.62, 5.24, 31.69], [5.24, 1.31, 30.8], [2.62, 1.31, 30.8], [1.3, 1.31, 29.92], [3.93, 1.31, 29.91], [3.95, 5.22, 29.03], [3.94, 2.64, 29.04], [2.61, 2.62, 28.15], [2.62, 5.24, 28.15], [5.07, 1.34, 27.19], [2.86, 1.3, 27.34], [3.83, 1.35, 26.34]], "relaxed_positions_A": [[4.13, 3.94, 7.43], [1.11, 1.3, 7.43], [2.62, 2.62, 8.44], [5.24, 0.0, 8.24], [3.88, 0.94, 9.28], [1.35, 4.3, 9.28], [1.39, 1.71, 10.19], [3.85, 3.54, 10.19], [2.62, 0.0, 11.09], [5.24, 2.62, 11.15], [0.95, 4.0, 12.1], [4.29, 1.24, 12.1], [1.66, 1.27, 12.86], [3.57, 3.97, 12.86], [0.0, 0.0, 13.86], [2.62, 2.62, 13.86], [1.27, 3.57, 14.86], [3.97, 1.66, 14.86], [3.97, 4.28, 15.59], [1.27, 0.95, 15.59], [0.0, 2.62, 16.59], [2.62, 0.0, 16.59], [3.57, 1.35, 17.59], [1.66, 3.89, 17.59], [4.28, 3.89, 18.32], [0.95, 1.35, 18.32], [2.62, 2.62, 19.32], [0.0, 0.0, 19.32], [3.89, 0.95, 20.32], [1.35, 4.28, 20.32], [1.36, 1.65, 21.06], [3.88, 3.59, 21.06], [2.62, 5.24, 22.09], [0.0, 2.62, 22.01], [0.91, 3.99, 23.0], [4.33, 1.24, 23.0], [1.73, 1.34, 23.84], [3.5, 3.9, 23.84], [5.24, 5.24, 24.64], [2.62, 2.62, 25.07], [4.18, 3.95, 26.35], [1.05, 1.28, 26.35], [3.93, 3.93, 40.56], [3.93, 4.94, 39.62], [1.31, 0.3, 39.62], [5.24, 5.24, 38.81], [5.24, 2.62, 38.81], [2.59, 3.93, 37.9], [0.02, 3.93, 37.9], [3.93, 3.93, 37.03], [1.31, 3.93, 37.02], [3.93, 5.24, 36.14], [1.31, 5.24, 36.14], [5.24, 5.24, 35.24], [5.24, 2.62, 35.24], [2.62, 3.93, 34.35], [5.24, 3.93, 34.35], [3.93, 3.93, 33.46], [1.31, 3.93, 33.46], [1.31, 2.62, 32.57], [1.31, 5.24, 32.57], [5.24, 5.24, 31.68], [5.24, 2.62, 31.68], [2.62, 3.93, 30.79], [5.24, 3.93, 30.79], [3.93, 3.93, 29.9], [1.3, 3.93, 29.89], [1.3, 2.6, 29.01], [1.28, 0.02, 29.0], [5.24, 5.24, 28.09], [5.24, 2.62, 28.11], [2.39, 3.94, 27.29], [0.15, 3.89, 27.17], [1.4, 3.88, 26.3], [1.31, 1.31, 40.56], [1.31, 2.32, 39.62], [3.93, 2.92, 39.62], [2.62, 2.62, 38.81], [2.62, 5.24, 38.81], [5.21, 1.31, 37.9], [2.64, 1.31, 37.9], [1.31, 1.31, 37.03], [3.93, 1.31, 37.02], [1.31, 2.62, 36.14], [3.93, 2.62, 36.14], [2.62, 2.62, 35.24], [2.62, 5.24, 35.24], [5.24, 1.31, 34.35], [2.62, 1.31, 34.35], [1.31, 1.31, 33.46], [3.93, 1.31, 33.46], [3.93, 5.24, 32.57], [3.93, 2.62, 32.57], [2.62, 2.62, 31.68], [2.62, 5.24, 31.68], [5.24, 1.31, 30.79], [2.62, 1.31, 30.79], [1.3, 1.3, 29.9], [3.94, 1.3, 29.89], [3.95, 5.22, 29.0], [3.94, 2.63, 29.01], [2.62, 2.62, 28.12], [2.62, 5.23, 28.11], [5.07, 1.34, 27.17], [2.84, 1.29, 27.29], [3.83, 1.34, 26.3]], "largest_force_eV_per_A": 0.19}, "notes_on_the_results": {"warnings": ["Alone, the slab of BN has states deep in its gap, as a face that isn't fully reconstructed does. Its bare levels, the dipole and the work may therefore be far from a real surface's, and so may the line-up where the crystals hardly bond.", "The joined cell has rearranged, moving an atom of F in CaZnF₄ by 3.0 Å, and another search could end elsewhere."]}, "run_times": ["structure search with the learned potential PET-MAD and D3 (106 atoms): 544 s on 16 vCPUs (AMD EPYC).", "r²SCAN+rVV10 potentials and edges of a bulk crystal in our DFT code, 2 runs (2 to 12 atoms): 5 to 9 s each on 16 vCPUs (AMD EPYC).", "HSE06 band edges of a bulk crystal in our DFT code, 2 runs (2 to 12 atoms): 6 to 11 s each on 16 vCPUs (AMD EPYC).", "r²SCAN+rVV10 relaxation of a slab in our DFT code, 5 runs (42 to 106 atoms): 30 to 350 s each on 16 vCPUs (Intel Xeon).", "r²SCAN+rVV10 single point of a slab in our DFT code, 5 runs (42 to 106 atoms): 17 to 51 s each on 16 vCPUs (AMD EPYC, Intel Xeon)."]}